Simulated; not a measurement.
{"series": "Ordered monolayers: R = phenyl; Ge(100)-(2×1), with one H on each dimer atom; 3.13 molecules per nm²", "what_changes": "the head", "about": "These values are gathered from the members' own records, and the series may have further members that aren't given here. A pair of members is compared in the methods that have both. The methods disagree on it if two put it in opposite orders, each by more than any stated margin, and it's otherwise too close to tell if one is within that margin. Signs are counted likewise. A percentage is null where the mean size is within the margin. Agreement between methods doesn't show that they're right.", "quantities": [{"quantity": "the energy of the equation, per molecule, in eV", "methods_and_checks": ["Plane-wave PAW DFT in VASP 6.6.1, at 0 K with no vibrations. rev-vdW-DF2 relaxed the structures, and r²SCAN+rVV10, optB88-vdW and BEEF-vdW are single points on those. These calculations missed our marks against measured monolayers, as their changes of work function are off by 69 to 87%, mostly too negative, and their energies are unchecked. A second, harder search of 55 random layers found a packing over 0.1 eV lower for 3 of them, by up to 0.3 eV (16%). It moved their changes of work function, which depend strongly on the packing, by about 0.14 eV (12%) on average, and by up to 1.6 eV."], "members": [{"member": "Ge–H* + R–CH=CH₂ → Ge–CH₂CH₂R*", "rev-vdW-DF2": -1.47, "r²SCAN+rVV10": -1.61, "optB88-vdW": -1.61, "BEEF-vdW": -1.18}, {"member": "Ge–H* + R–C≡CH → Ge–CH=CHR*", "rev-vdW-DF2": -2.25, "r²SCAN+rVV10": -2.4, "optB88-vdW": -2.38, "BEEF-vdW": -2.01}], "agreement": {"margin": 0.1, "all methods": {"on_each_member's_sign": {"agree": 2, "disagree": 0}, "on_each_pair's_order": {"agree": 1, "disagree": 0}}, "r²SCAN+rVV10 against rev-vdW-DF2": {"on_each_member's_sign": {"agree": 2, "disagree": 0}, "on_each_pair's_order": {"agree": 1, "disagree": 0}, "mean_difference": -0.145, "mean_absolute_difference_as_percent_of_the_mean_size": 7.8, "mean_absolute_difference_in_changes_between_members_as_percent_of_their_mean_size": 1.3}, "optB88-vdW against rev-vdW-DF2": {"on_each_member's_sign": {"agree": 2, "disagree": 0}, "on_each_pair's_order": {"agree": 1, "disagree": 0}, "mean_difference": -0.135, "mean_absolute_difference_as_percent_of_the_mean_size": 7.3, "mean_absolute_difference_in_changes_between_members_as_percent_of_their_mean_size": 1.3}, "BEEF-vdW against rev-vdW-DF2": {"on_each_member's_sign": {"agree": 2, "disagree": 0}, "on_each_pair's_order": {"agree": 1, "disagree": 0}, "mean_difference": 0.265, "mean_absolute_difference_as_percent_of_the_mean_size": 14.2, "mean_absolute_difference_in_changes_between_members_as_percent_of_their_mean_size": 6.4}}}, {"quantity": "the change of work function, in eV", "methods_and_checks": ["Plane-wave PAW DFT in VASP 6.6.1, at 0 K with no vibrations. rev-vdW-DF2 relaxed the structures, and r²SCAN+rVV10, optB88-vdW and BEEF-vdW are single points on those. These calculations missed our marks against measured monolayers, as their changes of work function are off by 69 to 87%, mostly too negative, and their energies are unchecked. A second, harder search of 55 random layers found a packing over 0.1 eV lower for 3 of them, by up to 0.3 eV (16%). It moved their changes of work function, which depend strongly on the packing, by about 0.14 eV (12%) on average, and by up to 1.6 eV."], "members": [{"member": "Ge–H* + R–CH=CH₂ → Ge–CH₂CH₂R*", "rev-vdW-DF2": -0.51, "r²SCAN+rVV10": -0.5, "optB88-vdW": -0.52, "BEEF-vdW": -0.52}, {"member": "Ge–H* + R–C≡CH → Ge–CH=CHR*", "rev-vdW-DF2": -0.78, "r²SCAN+rVV10": -0.79, "optB88-vdW": -0.79, "BEEF-vdW": -0.78}], "agreement": {"margin": 0.3, "all methods": {"on_each_member's_sign": {"agree": 2, "disagree": 0}, "on_each_pair's_order": {"agree": 0, "disagree": 0, "too_close_to_tell": 1}}, "r²SCAN+rVV10 against rev-vdW-DF2": {"on_each_member's_sign": {"agree": 2, "disagree": 0}, "on_each_pair's_order": {"agree": 0, "disagree": 0, "too_close_to_tell": 1}, "mean_difference": 0.0, "mean_absolute_difference_as_percent_of_the_mean_size": 1.6, "mean_absolute_difference_in_changes_between_members_as_percent_of_their_mean_size": null}, "optB88-vdW against rev-vdW-DF2": {"on_each_member's_sign": {"agree": 2, "disagree": 0}, "on_each_pair's_order": {"agree": 0, "disagree": 0, "too_close_to_tell": 1}, "mean_difference": -0.01, "mean_absolute_difference_as_percent_of_the_mean_size": 1.6, "mean_absolute_difference_in_changes_between_members_as_percent_of_their_mean_size": null}, "BEEF-vdW against rev-vdW-DF2": {"on_each_member's_sign": {"agree": 2, "disagree": 0}, "on_each_pair's_order": {"agree": 0, "disagree": 0, "too_close_to_tell": 1}, "mean_difference": -0.005, "mean_absolute_difference_as_percent_of_the_mean_size": 0.8, "mean_absolute_difference_in_changes_between_members_as_percent_of_their_mean_size": null}}}]}